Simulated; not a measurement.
{"series": "Adsorption of MoO2Cl2 on bare oxides", "what_changes": "the oxide", "about": "These values are gathered from the members' own records, and the series may have further members that aren't given here. A pair of members is compared in the methods that have both. The methods disagree on it if two put it in opposite orders, each by more than any stated margin, and it's otherwise too close to tell if one is within that margin. Signs are counted likewise. A percentage is null where the mean size is within the margin. Agreement between methods doesn't show that they're right.", "quantities": [{"quantity": "adsorption energy, in eV", "methods_and_checks": ["Plane-wave PAW DFT, with one adsorbate in a periodic slab's cell. A learned potential proposed the poses, r²SCAN+rVV10 relaxed the best, and the other functionals took its lowest structure, which they relaxed again on metals and left as it was elsewhere, so another form may be lower in them. Each value is for the lowest structure found in which the adsorbate stays whole, counted from the clean slab and the free adsorbate, and is negative for binding. A member that reacted in every start, or in effect in its lowest structure, is missing. Reactions weren't searched for and no barrier was calculated, so a member with no remark on a lower product may be only metastable too. Members can also differ in their cell, as each one's coverage shows, and unlike surfaces in their slab's thickness and in how fully they're ended."], "members": [{"member": "bare MgO(100)", "note": "0.7 per nm²; Mo bonded to the surface's O at 1.97 Å, with 1 Mg–O bond of the slab opened; its class is unchecked against measurements", "r²SCAN+rVV10": -1.83, "rev-vdW-DF2": -1.48, "RPBE-D3": -1.65, "HSE06-D3": -2.01, "ωB97M-V": -1.7}, {"member": "bare anatase TiO₂(101)", "note": "0.9 per nm²; Mo bonded to the surface's O at 1.91 Å, with 1 Mo–Cl bond much stretched; its class is unchecked against measurements; its own record has a doubt", "r²SCAN+rVV10": -1.69, "rev-vdW-DF2": -1.33, "RPBE-D3": -1.43, "HSE06-D3": -1.86, "ωB97M-V": -1.61}, {"member": "bare NiO(100)", "note": "0.7 per nm²; Mo bonded to the surface's O at 2.00 Å; its class is unchecked against measurements", "r²SCAN+rVV10": -2.02, "rev-vdW-DF2": -1.78, "RPBE-D3": -1.77, "HSE06-D3": -1.89}, {"member": "bare wurtzite ZnO(10-10)", "note": "0.7 per nm²; Mo bonded to the surface's O at 1.91 Å, with 1 Mo–Cl bond much stretched; the search also met a lower product of a reaction, at -3.28 eV in r²SCAN+rVV10; its class is unchecked against measurements; its own record has a doubt", "r²SCAN+rVV10": -2.79, "rev-vdW-DF2": -2.37, "RPBE-D3": -2.76, "HSE06-D3": -2.92, "ωB97M-V": -2.78}, {"member": "bare β-Ga₂O₃(010)", "note": "0.7 per nm²; Mo bonded to the surface's O at 1.88 Å; counted from a metastable form of the clean slab; the search also met a lower product of a reaction, at -4.30 eV in r²SCAN+rVV10; its class is unchecked against measurements", "r²SCAN+rVV10": -3.33, "rev-vdW-DF2": -2.76, "RPBE-D3": -2.39, "HSE06-D3": -3.26, "ωB97M-V": -3.24}, {"member": "bare bixbyite Y₂O₃(111)", "note": "0.5 per nm²; Mo bonded to the surface's O at 1.84 Å, with 1 Mo–Cl bond much stretched; the search also met a lower product of a reaction, at -4.35 eV in r²SCAN+rVV10; its class is unchecked against measurements; its own record has a doubt", "r²SCAN+rVV10": -3.36, "rev-vdW-DF2": -2.95, "RPBE-D3": -2.88, "HSE06-D3": -3.5, "ωB97M-V": -3.38}, {"member": "bare monoclinic ZrO₂(-111)", "note": "0.8 per nm²; Mo bonded to the surface's O at 1.86 Å; the search also met a lower product of a reaction, at -3.21 eV in r²SCAN+rVV10; its class is unchecked against measurements", "r²SCAN+rVV10": -2.96, "rev-vdW-DF2": -2.47, "RPBE-D3": -2.1, "HSE06-D3": -3.12, "ωB97M-V": -3.05}, {"member": "bare α-MoO₃(010)", "note": "0.8 per nm²; Mo partly bonded to the surface's O at 2.76 Å; its class is unchecked against measurements", "r²SCAN+rVV10": -0.52, "rev-vdW-DF2": -0.34, "RPBE-D3": -0.41, "HSE06-D3": -0.57, "ωB97M-V": -0.5}, {"member": "bare bixbyite In₂O₃(111)", "note": "0.6 per nm²; Mo bonded to the surface's O at 2.00 Å; the search also met a lower product of a reaction, at -3.65 eV in r²SCAN+rVV10; its class is unchecked against measurements", "r²SCAN+rVV10": -1.99, "rev-vdW-DF2": -1.52, "RPBE-D3": -1.42, "HSE06-D3": -2.11, "ωB97M-V": -1.97}, {"member": "bare rutile SnO₂(110)", "note": "0.8 per nm²; Mo bonded to the surface's O at 1.81 Å, with 1 Mo–O bond much stretched, with 2 Sn–O bonds of the slab opened; the search also met a lower product of a reaction, at -3.40 eV in r²SCAN+rVV10; its class is unchecked against measurements; its own record has a doubt", "r²SCAN+rVV10": -2.05, "rev-vdW-DF2": -1.62, "RPBE-D3": -1.45, "HSE06-D3": -2.13, "ωB97M-V": -2.03}, {"member": "bare hexagonal La₂O₃(0001)", "note": "0.8 per nm²; Mo bonded to the surface's O at 1.90 Å; its class is unchecked against measurements", "r²SCAN+rVV10": -2.61, "rev-vdW-DF2": -2.22, "RPBE-D3": -1.9, "HSE06-D3": -2.84, "ωB97M-V": -2.52}, {"member": "bare monoclinic HfO₂(-111)", "note": "0.8 per nm²; Mo bonded to the surface's O at 1.86 Å; its class is unchecked against measurements", "r²SCAN+rVV10": -3.07, "rev-vdW-DF2": -2.51, "RPBE-D3": -2.04, "HSE06-D3": -3.12, "ωB97M-V": -3.1}, {"member": "bare monoclinic WO₃(001)", "note": "0.9 per nm²; O bonded to the surface's W at 2.21 Å; its class is unchecked against measurements", "r²SCAN+rVV10": -1.24, "rev-vdW-DF2": -0.96, "RPBE-D3": -0.56, "HSE06-D3": -1.0, "ωB97M-V": -1.08}], "agreement": {"margin": 0.05, "all methods": {"on_each_member's_sign": {"agree": 13, "disagree": 0}, "on_each_pair's_order": {"agree": 64, "disagree": 9, "too_close_to_tell": 5}}, "rev-vdW-DF2 against r²SCAN+rVV10": {"on_each_member's_sign": {"agree": 13, "disagree": 0}, "on_each_pair's_order": {"agree": 73, "disagree": 0, "too_close_to_tell": 5}, "mean_difference": 0.396, "mean_absolute_difference_as_percent_of_the_mean_size": 17.5, "mean_absolute_difference_in_changes_between_members_as_percent_of_their_mean_size": 13.8}, "RPBE-D3 against r²SCAN+rVV10": {"on_each_member's_sign": {"agree": 13, "disagree": 0}, "on_each_pair's_order": {"agree": 66, "disagree": 6, "too_close_to_tell": 6}, "mean_difference": 0.515, "mean_absolute_difference_as_percent_of_the_mean_size": 22.7, "mean_absolute_difference_in_changes_between_members_as_percent_of_their_mean_size": 39.4}, "HSE06-D3 against r²SCAN+rVV10": {"on_each_member's_sign": {"agree": 13, "disagree": 0}, "on_each_pair's_order": {"agree": 71, "disagree": 1, "too_close_to_tell": 6}, "mean_difference": -0.0669, "mean_absolute_difference_as_percent_of_the_mean_size": 5.9, "mean_absolute_difference_in_changes_between_members_as_percent_of_their_mean_size": 15.3}, "ωB97M-V against r²SCAN+rVV10": {"on_each_member's_sign": {"agree": 12, "disagree": 0}, "on_each_pair's_order": {"agree": 64, "disagree": 0, "too_close_to_tell": 2}, "mean_difference": 0.04, "mean_absolute_difference_as_percent_of_the_mean_size": 2.8, "mean_absolute_difference_in_changes_between_members_as_percent_of_their_mean_size": 8.1}}}]}